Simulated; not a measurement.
{"series": "Defects between the sites in monoclinic HfO2, at the charge -1", "what_changes": "the guest", "about": "These values are gathered from the members' own records, and the series may have further members that aren't given here. A pair of members is compared in the methods that have both. The methods disagree on it if two put it in opposite orders, each by more than any stated margin, and it's otherwise too close to tell if one is within that margin. Signs are counted likewise. A percentage is null where the mean size is within the margin. Agreement between methods doesn't show that they're right.", "quantities": [{"quantity": "the relaxation volume with the Fermi level tied to the valence band's edge, in Å³", "methods_and_checks": ["Plane-wave PAW DFT, from supercells' stresses, with each method on its own lattice. Against measurements, and as a share of their mean size, HSE06 missed the volumes of 12 dopants in Si, Ge, GaAs and diamond by 20% on average, the pressure shifts of 16 levels in Si, Ge, GaAs and InP by 19%, and the traceless dipoles of 6 defects in Si and diamond by 26%, with every clear sign right. Most of those levels' shifts are largely the band's own. No other host was checked, and so no oxide or nitride."], "members": [{"member": "an interstitial Au", "note": "The search had doubts of its own about this state, such as a rearranged host or a poor fit to a point charge.", "HSE06": 12.1, "DD-r²SCAN": 13.6, "r²SCAN": 13.8}, {"member": "an interstitial B", "HSE06": 3.6, "DD-r²SCAN": 3.9, "r²SCAN": 4.2}, {"member": "an interstitial Cu", "HSE06": 10.6, "DD-r²SCAN": 12.5, "r²SCAN": 12.5}, {"member": "an interstitial F", "HSE06": 3.0, "DD-r²SCAN": 4.1, "r²SCAN": 4.2}, {"member": "an interstitial H", "HSE06": 3.0, "DD-r²SCAN": 4.3, "r²SCAN": 4.2}, {"member": "an interstitial Ir", "HSE06": 10.3, "DD-r²SCAN": 11.4, "r²SCAN": 11.6}, {"member": "an interstitial Rh", "HSE06": 8.8, "DD-r²SCAN": 9.9, "r²SCAN": 10.2}, {"member": "an interstitial Ta", "HSE06": 14.1, "DD-r²SCAN": 16.7, "r²SCAN": 16.5}], "agreement": {"margin": 0.7, "all methods": {"on_each_member's_sign": {"agree": 8, "disagree": 0}, "on_each_pair's_order": {"agree": 24, "disagree": 0, "too_close_to_tell": 4}}, "DD-r²SCAN against HSE06": {"on_each_member's_sign": {"agree": 8, "disagree": 0}, "on_each_pair's_order": {"agree": 24, "disagree": 0, "too_close_to_tell": 4}, "mean_difference": 1.36, "mean_absolute_difference_as_percent_of_the_mean_size": 16.6, "mean_absolute_difference_in_changes_between_members_as_percent_of_their_mean_size": 14.8}, "r²SCAN against HSE06": {"on_each_member's_sign": {"agree": 8, "disagree": 0}, "on_each_pair's_order": {"agree": 24, "disagree": 0, "too_close_to_tell": 4}, "mean_difference": 1.46, "mean_absolute_difference_as_percent_of_the_mean_size": 17.9, "mean_absolute_difference_in_changes_between_members_as_percent_of_their_mean_size": 12.1}}}]}